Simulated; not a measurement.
{"property": "segregation of a dopant, solute or vacancy to a planar fault", "host": "GaN", "host_structure": "wurtzite", "fault": "I1 stacking fault on (0 0 0 1)", "guest": "Sn on a site of N, at a charge of −1", "series": ["Guests on sites of N at the I1 stacking fault on (0 0 0 1) in wurtzite GaN"], "definition": "A segregation energy is that of the cell with the guest at a site, less that with it at the reference, 11.3 Å from the fault's middle. A negative one means that the fault binds the guest. The cell has a uniform background of opposite charge, and no free carriers. The record is for this charge alone, which needn't be the stable one. The fault is polar: in r²SCAN an electron's potential energy steps by −0.092 eV across it, as the height rises towards the cation face. So a negative guest lies 0.092 eV higher anywhere below the fault, until free carriers screen the step. Its energies are shifted to count from the crystal on the other side, with the repeated cell's own field taken out. Every method takes r²SCAN's step, so they agree more than they otherwise would.", "method": "r²SCAN, with plane waves and PAW, in a fixed periodic cell of 216 sites, in which the faults lie 23 Å apart and the guest 11.0 Å from its images. The learned potential PET-MAD, which knows no charge, relaxed 24 starts, with the guest or its neighbours pushed off each site. r²SCAN relaxed every atom, from each ideal site, shaken and without symmetry. The plane waves faded out smoothly about a cutoff of 510 eV, with Gaussian smearing of 0.01 eV, and energies are taken to zero width. The k-mesh was 2×2×1, shifted off Γ. The DFT code's search for lower electronic states ran on each final structure, and included magnetic ones. HSE06 and PBEsol repeated the main sites as single points on r²SCAN's structures, at 480 and 480 eV. The structures were scaled by 1.000 for PBEsol, which brings the pure host to that functional's own volume. There is no spin–orbit coupling, and no vibration or temperature. Neighbours are listed out to 2.37 Å, or to 1.22 times the nearest one's distance if that is more.", "known_errors": "No segregation energy has been checked against a measurement. Wider or longer cells moved ten guests' energies by 0.003 eV (3%) on average, and at most by 0.019. A search with about three times the starts, and harder shakes, changed one of 32 cases drawn at random by over 0.01 eV: an interstitial H, by 0.08. None of those guests had a lone pair.", "segregation_energy_on_the_site_nearest_the_fault's_middle_eV": {"r2SCAN": -0.053, "HSE06": -0.071, "PBEsol": -0.034}, "agreement": "The methods agree on the sign. They span 0.037, or 70% of their mean size.", "sites": [{"height_ang": 0.98, "segregation_energy_eV": {"r2SCAN": -0.053, "HSE06": -0.071, "PBEsol": -0.034}, "r2SCAN": {"without_the_guest": {"stacking": "cubic", "neighbours_ang": "3 Ga at 1.947, 1 Ga at 1.955", "bader_charge_e": -1.66}, "neighbours_ang": "4 Ga at 2.330", "move_off_the_site_ang": 0.05, "bader_charge_e": -0.58, "gap_on_a_mesh_that_misses_the_band_edges_eV": 1.34}}, {"height_ang": -1.62, "segregation_energy_eV": {"r2SCAN": -0.021, "HSE06": -0.034, "PBEsol": -0.008}, "r2SCAN": {"without_the_guest": {"stacking": "hexagonal", "neighbours_ang": "3 Ga at 1.946, 1 Ga at 1.953", "bader_charge_e": -1.66}, "neighbours_ang": "3 Ga at 2.327, 1 Ga at 2.342", "move_off_the_site_ang": 0.01, "bader_charge_e": -0.56, "gap_on_a_mesh_that_misses_the_band_edges_eV": 1.3}}, {"height_ang": 3.57, "segregation_energy_eV": {"r2SCAN": 0.003}, "r2SCAN": {"without_the_guest": {"stacking": "hexagonal", "neighbours_ang": "3 Ga at 1.946, 1 Ga at 1.953", "bader_charge_e": -1.67}, "neighbours_ang": "4 Ga at 2.330", "move_off_the_site_ang": 0.03, "bader_charge_e": -0.6, "gap_on_a_mesh_that_misses_the_band_edges_eV": 1.35}}, {"height_ang": -4.21, "segregation_energy_eV": {"r2SCAN": 0.099}, "r2SCAN": {"without_the_guest": {"stacking": "hexagonal", "neighbours_ang": "3 Ga at 1.946, 1 Ga at 1.953", "bader_charge_e": -1.67}, "neighbours_ang": "3 Ga at 2.330, 1 Ga at 2.336", "move_off_the_site_ang": 0.05, "bader_charge_e": -0.6, "gap_on_a_mesh_that_misses_the_band_edges_eV": 1.24}}, {"height_ang": -9.39, "segregation_energy_eV": {"r2SCAN": 0.093}, "r2SCAN": {"without_the_guest": {"stacking": "hexagonal", "neighbours_ang": "3 Ga at 1.946, 1 Ga at 1.953", "bader_charge_e": -1.67}, "neighbours_ang": "3 Ga at 2.330, 1 Ga at 2.336", "move_off_the_site_ang": 0.04, "bader_charge_e": -0.6, "gap_on_a_mesh_that_misses_the_band_edges_eV": 1.25}}, {"height_ang": 11.35, "role": "the reference", "stands_at_eV": 0.0, "r2SCAN": {"without_the_guest": {"stacking": "hexagonal", "neighbours_ang": "3 Ga at 1.946, 1 Ga at 1.953", "bader_charge_e": -1.67}, "neighbours_ang": "3 Ga at 2.330, 1 Ga at 2.336", "move_off_the_site_ang": 0.04, "bader_charge_e": -0.6, "gap_on_a_mesh_that_misses_the_band_edges_eV": 1.27}}], "clean_fault_r2SCAN": {"energy_mJ_per_m2": 25.0, "expansion_along_the_normal_ang": 0.005, "volume_for_each_site_ang3": 11.38}, "perfect_crystal_r2SCAN": {"space_group": "P6_3mc (186)", "unstrained_cell_to_which_the_indices_refer": {"a_ang": 3.184, "b_ang": 3.184, "c_ang": 5.184, "alpha": 90.0, "beta": 90.0, "gamma": 120.0}, "bulk_modulus_at_fixed_shape_and_sites_GPa": 197, "unstrained_gap_eV": 2.37}, "structures_r2SCAN": {"about": "The atoms are those nearest the guest, in Å from it, with z along the fault's normal.", "cell_ang": [[9.551, -5.514, 0.0], [0.0, 11.029, 0.0], [-1.592, 0.919, 23.334]], "at_a_height_of_0.98_ang": ["Sn 0.000 0.000 0.000", "Ga -0.001 -2.183 0.814", "Ga 1.891 1.092 0.814", "Ga -1.891 1.091 0.813", "Ga 0.000 0.000 -2.332", "Ga 0.000 0.000 3.192", "N 1.676 -0.968 -2.690", "N -1.676 -0.968 -2.690", "N 0.000 1.935 -2.690", "N 1.659 -2.888 0.056", "N -1.672 2.881 0.056", "N 1.672 2.881 0.056", "N 3.331 0.007 0.056", "N -1.660 -2.889 0.056", "N -3.332 0.007 0.056", "N 1.673 0.966 2.772", "N -1.674 0.966 2.771", "N -0.001 -1.932 2.771"], "at_the_reference": ["Sn 0.000 0.000 0.000", "Ga -1.888 1.089 0.826", "Ga -0.001 -2.179 0.826", "Ga 1.887 1.090 0.826", "Ga 0.000 0.000 -2.336", "Ga 0.000 0.000 3.198", "N 0.000 -1.931 -2.710", "N 1.672 0.965 -2.710", "N -1.673 0.965 -2.710", "N 1.683 2.872 0.049", "N 3.329 0.022 0.049", "N 1.645 -2.894 0.049", "N -1.683 2.871 0.048", "N -1.646 -2.894 0.049", "N -3.329 0.022 0.048", "N -1.673 0.965 2.776", "N 1.672 0.966 2.776", "N -0.001 -1.931 2.776"]}, "run_times": ["r²SCAN relaxation of the perfect crystal, in the DFT code (4 atoms): 12 s on 8 vCPUs (AMD EPYC).", "r²SCAN relaxation of a fault, with single points of it and of the perfect crystal, in the DFT code, 2 runs (18 to 38 atoms): 34 to 127 s each on 16 vCPUs (AMD EPYC).", "a search of a guest's sites and forms on the learned potential PET-MAD (216 atoms): 283 s on 16 vCPUs (AMD EPYC).", "r²SCAN runs of the wide cell without a guest, in the DFT code, 2 runs (216 atoms): 59 to 105 s each on 16 vCPUs (AMD EPYC, Intel Xeon).", "r²SCAN relaxation and single point of a guest at one site, in the DFT code, 6 runs (216 atoms): 487 to 910 s each on 16 vCPUs (Intel Xeon).", "HSE06 single points on r²SCAN's structures, in the DFT code (216 atoms): 3,596 s on 32 vCPUs (AMD EPYC 9755).", "PBEsol search for the perfect crystal's volume, in the DFT code (4 atoms): 4 s on 8 vCPUs (AMD EPYC).", "PBEsol single points on r²SCAN's structures, in the DFT code, 3 runs (216 atoms): 158 to 357 s each on 16 vCPUs (AMD EPYC, Intel Xeon)."]}